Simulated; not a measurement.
{"material": "Pnma SnS(100) on F-43m SiGe(110)", "family": "junctions of semiconductors and insulators", "design": {"substrate": "SiGe", "film": "SnS", "fit": 1}, "method": "One abrupt interface between two stoichiometric slabs in vacuum, at 0 K, with the film strained to the substrate. Indices are on the axes of each space group's standard setting. Each crystal was relaxed beforehand in r²SCAN+rVV10 in VASP. The learned potential PET-MAD ranked its faces and endings, and with D3 chose the arrangement, and but for magnetic metals and some other magnets set the film's thinning and inner displacements and each slab's far face, which DFT holds as they are. r²SCAN+rVV10 in our DFT code (PAW, 480 eV, dipole correction) relaxed up to 6 Å on each side of the interface, and the same atoms of each slab alone, for up to three pairs of endings. The values are those of the pair with the highest work of separation less the cost of its two cuts, which is the potential's less what the bare slabs gain in DFT. Band edges are those of the unstrained bulk crystals in HSE06, plus any spin–orbit shift, lined up by the atoms' potentials in each slab's middle, and followed to the interface along any field there. The spin–orbit shifts of SiGe and SnS are from r²SCAN in VASP. A bare slab's levels follow its field only until a band edge reaches the Fermi level, but the dipole follows it all the way, as the joined cell's levels do.", "check_against_measurements": {"summary": "The valence offsets were compared with published measurements on 103 pairs, whatever face was measured, and the conduction offsets on 40, many of them derived from measured gaps. They were 0.91 and 0.93 eV off (root mean square). Half of the valence offsets were within 0.38 eV, but 19 missed by over 1 eV, and the worst by 3.9 eV. Sorted afterwards, those with a face that is said to be made neutral by a partly filled plane, or with a warning of a field, did no better than predicting no change, and those with a gap of over 6 eV were about 1.2 eV off. The work and the dipole are unchecked. About a fifth of the library was added after this comparison: most of its magnets, ordered alloys and semimetals, every crystal of over 24 atoms, and those with Pr, Nd or a noble gas.", "properties": {"valence offset": {"bar": "missed, with a mean error in a change of 0.92 eV, against a bar of 0.35 and 1.76 for predicting no change", "least_change_taken_as_resolved": "0.95 eV"}, "conduction offset": {"bar": "missed, with a mean error in a change of 0.70 eV, against a bar of 0.35 and 1.42 for predicting no change", "least_change_taken_as_resolved": "0.95 eV"}}}, "known_limit": "Our DFT code often warns that a k-mesh, which is shifted off Γ, lacks the crystal's symmetry. For 107 bulk crystals with that warning, the HSE06 gaps were within 0.1 eV of VASP's. Its effect on the slabs is untested.", "warnings": ["Nothing tests how far the two crystals would react in time, or whether this interface could be grown. Other faces, endings or oxygen contents can give very different values."], "caution": "Some of these results are doubtful; see the notes after them.", "substrate": {"formula": "SiGe", "space_group": "F-43m", "lattice_lengths_A": [5.53, 5.53, 5.53], "face": "(110)", "cells_in_the_ending": 1, "outer_planes_before_relaxing": "SiGe, SiGe at 2.0 Å", "on_the_relaxed_bare_face": "each element's outermost atom lies at a depth of 0.0 Å for Ge and 0.8 Å for Si", "hse06_gap_eV": 1.01, "r2scan_rvv10_gap_without_spin_orbit_coupling_eV": 0.72, "spin_orbit_coupling_included": true, "bare_ionisation_energy_eV": 5.12, "bare_electron_affinity_eV": 4.11}, "film": {"formula": "SnS", "space_group": "Pnma", "lattice_lengths_A": [11.164, 3.962, 4.426], "face": "(100)", "cells_in_the_ending": 1, "outer_planes_before_relaxing": "Sn, S at 0.3 Å, S at 2.6 Å, Sn at 2.9 Å", "on_the_relaxed_bare_face": "each element's outermost atom lies at a depth of 0.0 Å for Sn and 0.4 Å for S", "note": "The lattice lengths are the unstrained crystal's, and the bare levels the strained film's.", "hse06_gap_eV": 1.13, "r2scan_rvv10_gap_without_spin_orbit_coupling_eV": 1.05, "spin_orbit_coupling_included": true, "bare_ionisation_energy_eV": 4.69, "bare_electron_affinity_eV": 3.56}, "fit": "5 cells of SnS(100) on 4 of SiGe(110), with [010] along [1-10], in 86.5 Å² and 184 atoms; the film is strained by +0.0% and −1.3% in the plane and +0.6% along its normal", "values": {"valence_offset_eV": -0.45, "conduction_offset_eV": -0.33, "work_of_separation_J_per_m2": 0.71, "shortest_distance_across_A": 2.16, "interface_dipole_eV": -0.83, "alignment": "staggered (type II), with the lower conduction edge in SnS and the higher valence edge in SiGe"}, "standard_errors": {}, "definitions": {"valence_offset_eV": "The film's valence edge less the substrate's.", "conduction_offset_eV": "The film's conduction edge less the substrate's.", "work_of_separation_J_per_m2": "The energy to part the interface into two relaxed slabs, with the film still strained.", "shortest_distance_across_A": "The shortest distance between an atom of the substrate and one of the film.", "interface_dipole_eV": "How far joining raises the film's levels against the substrate's, from where a common vacuum level puts them."}, "search": ["the learned potential PET-MAD, with D3's dispersion, relaxed 32 placings, and has a work of separation of 0.76 J/m² for this one", "SiGe ends, before relaxing and in one cell of its face, in SiGe, SiGe at 2.0 Å", "SnS ends, before relaxing and in one cell of its face, in Sn, S at 0.3 Å, S at 2.6 Å, Sn at 2.9 Å", "the far face of SiGe, away from the interface, is capped with hydrogen, which the count of atoms includes"], "other_endings": [], "bonding": "shortest distance across 2.16 Å (S–Si, the film's atom first); contacts within 1.17 times their covalent radii and 0.7 Å of both atoms' shortest: S–Si 2.3 per nm² at 2.16–2.32 Å, Sn–Ge 4.6 per nm² at 2.63–2.80 Å, Sn–Si 1.2 per nm² at 2.71 Å", "structure": {"cell_A": [[3.911, 0.0, 0.0], [0.0, 22.122, 0.0], [0.0, 0.0, 60.48]], "symbols": "Ge Si Ge Si Ge Si Ge Si Ge Si Ge Si Ge Si Ge Si Ge Si Ge Si Ge Si Ge Si H H Ge Si Ge Si Ge Si Ge Si Ge Si Ge Si Ge Si Ge Si Ge Si Ge Si Ge Si Ge Si H H Ge Si Ge Si Ge Si Ge Si Ge Si Ge Si Ge Si Ge Si Ge Si Ge Si Ge Si Ge Si H H Ge Si Ge Si Ge Si Ge Si Ge Si Ge Si Ge Si Ge Si Ge Si Ge Si Ge Si Ge Si H H Sn S S Sn Sn S S Sn Sn S S Sn Sn S S Sn Sn S S Sn Sn S S Sn Sn S S Sn Sn S S Sn Sn S S Sn Sn S S Sn Sn S S Sn Sn S S Sn Sn S S Sn Sn S S Sn Sn S S Sn Sn S S Sn Sn S S Sn Sn S S Sn Sn S S Sn Sn S S Sn", "substrate_atoms": 104, "positions_from_the_learned_potential_A": [[1.96, 2.75, 8.74], [0.01, 1.4, 8.73], [0.01, 0.0, 10.66], [1.96, 4.15, 10.66], [1.96, 2.77, 12.62], [0.0, 1.38, 12.62], [0.0, 0.0, 14.57], [1.96, 4.15, 14.57], [1.96, 2.77, 16.53], [0.0, 1.38, 16.53], [0.0, 5.53, 18.48], [1.96, 4.15, 18.48], [1.96, 2.77, 20.44], [0.0, 1.38, 20.44], [0.0, 0.0, 22.39], [1.96, 4.15, 22.39], [1.96, 2.77, 24.35], [0.0, 1.38, 24.35], [0.0, 0.02, 26.3], [1.95, 4.09, 26.36], [1.95, 2.68, 28.35], [3.91, 1.3, 28.34], [0.0, 21.86, 30.15], [1.94, 4.08, 30.33], [1.96, 3.64, 7.49], [0.01, 0.52, 7.52], [1.96, 8.28, 8.74], [0.01, 6.93, 8.73], [0.01, 5.53, 10.66], [1.96, 9.68, 10.66], [1.96, 8.3, 12.62], [0.0, 6.91, 12.62], [0.0, 5.53, 14.57], [1.96, 9.68, 14.57], [1.96, 8.3, 16.53], [0.0, 6.91, 16.53], [0.0, 11.06, 18.48], [1.96, 9.68, 18.48], [1.96, 8.3, 20.44], [0.0, 6.91, 20.44], [0.0, 5.53, 22.39], [1.96, 9.68, 22.39], [1.96, 8.3, 24.35], [0.0, 6.91, 24.35], [3.91, 5.49, 26.29], [1.95, 9.69, 26.31], [1.93, 8.29, 28.27], [3.89, 6.91, 28.21], [3.9, 5.42, 30.07], [1.92, 9.82, 30.11], [1.96, 9.17, 7.49], [0.01, 6.05, 7.52], [1.96, 13.81, 8.74], [0.01, 12.46, 8.73], [0.01, 11.06, 10.66], [1.96, 15.21, 10.66], [1.96, 13.83, 12.62], [0.0, 12.44, 12.62], [0.0, 11.06, 14.57], [1.96, 15.21, 14.57], [1.96, 13.83, 16.53], [0.0, 12.44, 16.53], [0.0, 16.59, 18.48], [1.96, 15.21, 18.48], [1.96, 13.83, 20.44], [0.0, 12.44, 20.44], [0.0, 11.06, 22.39], [1.96, 15.21, 22.39], [1.96, 13.83, 24.35], [0.0, 12.44, 24.35], [3.9, 11.09, 26.34], [1.95, 15.18, 26.32], [1.95, 13.88, 28.34], [3.9, 12.48, 28.32], [3.88, 11.21, 30.36], [1.94, 15.38, 30.23], [1.96, 14.7, 7.49], [0.01, 11.58, 7.52], [1.96, 19.34, 8.74], [0.01, 17.99, 8.73], [0.01, 16.59, 10.66], [1.96, 20.74, 10.66], [1.96, 19.36, 12.62], [0.0, 17.98, 12.62], [0.0, 16.59, 14.57], [1.96, 20.74, 14.57], [1.96, 19.36, 16.53], [0.0, 17.97, 16.53], [0.0, 0.0, 18.48], [1.96, 20.74, 18.48], [1.96, 19.36, 20.44], [0.0, 17.97, 20.44], [0.0, 16.59, 22.39], [1.96, 20.74, 22.39], [1.96, 19.36, 24.35], [0.0, 17.97, 24.35], [3.91, 16.56, 26.26], [1.96, 20.78, 26.27], [1.96, 19.39, 28.18], [0.0, 18.03, 28.12], [3.91, 16.77, 30.1], [1.96, 20.43, 30.35], [1.96, 20.23, 7.49], [0.01, 17.11, 7.52], [1.86, 14.31, 52.99], [3.82, 12.56, 52.62], [1.86, 14.76, 50.42], [3.82, 12.08, 50.07], [1.86, 13.12, 47.37], [3.82, 10.42, 47.0], [1.87, 12.63, 44.77], [3.82, 10.9, 44.41], [1.87, 14.24, 41.74], [3.82, 12.52, 41.39], [1.87, 14.73, 39.15], [3.82, 12.03, 38.8], [1.85, 13.48, 36.35], [3.81, 10.57, 36.07], [1.86, 12.87, 33.63], [3.82, 11.21, 33.19], [1.86, 18.74, 52.99], [3.82, 16.99, 52.62], [1.86, 19.19, 50.42], [3.82, 16.51, 50.07], [1.86, 17.54, 47.37], [3.82, 14.84, 47.0], [1.87, 17.06, 44.77], [3.82, 15.33, 44.41], [1.87, 18.67, 41.74], [3.82, 16.94, 41.39], [1.87, 19.15, 39.15], [3.82, 16.45, 38.8], [1.95, 17.91, 36.0], [3.81, 15.08, 35.93], [1.92, 17.34, 33.36], [3.1, 15.07, 32.66], [1.86, 1.04, 52.99], [3.82, 21.41, 52.62], [1.86, 1.49, 50.42], [3.82, 20.93, 50.07], [1.86, 21.96, 47.37], [3.82, 19.27, 47.0], [1.87, 21.48, 44.77], [3.82, 19.75, 44.41], [1.87, 0.97, 41.74], [3.82, 21.37, 41.39], [1.87, 1.45, 39.15], [3.82, 20.88, 38.8], [1.96, 21.97, 35.87], [3.89, 19.66, 35.77], [1.94, 21.42, 33.38], [3.84, 18.71, 32.05], [1.86, 5.46, 52.99], [3.82, 3.71, 52.62], [1.86, 5.92, 50.42], [3.82, 3.23, 50.07], [1.86, 4.27, 47.37], [3.82, 1.57, 47.0], [1.87, 3.78, 44.77], [3.82, 2.06, 44.41], [1.87, 5.4, 41.74], [3.82, 3.67, 41.39], [1.87, 5.88, 39.15], [3.82, 3.18, 38.8], [1.95, 4.06, 34.79], [3.89, 1.82, 35.02], [1.95, 3.06, 32.24], [3.9, 0.82, 32.66], [1.86, 9.89, 52.99], [3.82, 8.14, 52.62], [1.86, 10.34, 50.42], [3.82, 7.66, 50.07], [1.86, 8.69, 47.37], [3.82, 5.99, 47.0], [1.87, 8.21, 44.77], [3.82, 6.48, 44.41], [1.87, 9.82, 41.74], [3.82, 8.09, 41.39], [1.87, 10.3, 39.15], [3.82, 7.61, 38.8], [1.86, 9.02, 36.59], [3.89, 6.0, 34.4], [1.93, 8.65, 32.07], [3.89, 6.96, 32.19]], "relaxed_positions_A": [[1.96, 2.75, 8.74], [0.01, 1.4, 8.73], [0.01, 0.0, 10.66], [1.96, 4.15, 10.66], [1.96, 2.77, 12.62], [0.0, 1.38, 12.62], [0.0, 0.0, 14.57], [1.96, 4.15, 14.57], [1.96, 2.77, 16.53], [0.0, 1.38, 16.53], [0.0, 5.53, 18.48], [1.96, 4.15, 18.48], [1.96, 2.77, 20.44], [0.0, 1.38, 20.44], [0.0, 0.0, 22.39], [1.96, 4.15, 22.39], [1.96, 2.77, 24.35], [0.0, 1.38, 24.35], [-0.0, 0.01, 26.3], [1.95, 4.11, 26.35], [1.95, 2.7, 28.33], [3.91, 1.32, 28.32], [0.0, 21.85, 30.09], [1.94, 4.06, 30.32], [1.96, 3.64, 7.49], [0.01, 0.52, 7.52], [1.96, 8.28, 8.74], [0.01, 6.93, 8.73], [0.01, 5.53, 10.66], [1.96, 9.68, 10.66], [1.96, 8.3, 12.62], [0.0, 6.91, 12.62], [0.0, 5.53, 14.57], [1.96, 9.68, 14.57], [1.96, 8.3, 16.53], [0.0, 6.91, 16.53], [0.0, 11.06, 18.48], [1.96, 9.68, 18.48], [1.96, 8.3, 20.44], [0.0, 6.91, 20.44], [0.0, 5.53, 22.39], [1.96, 9.68, 22.39], [1.96, 8.3, 24.35], [0.0, 6.91, 24.35], [3.91, 5.5, 26.29], [1.95, 9.69, 26.32], [1.94, 8.3, 28.29], [3.9, 6.92, 28.22], [3.9, 5.41, 30.08], [1.93, 9.81, 30.16], [1.96, 9.17, 7.49], [0.01, 6.05, 7.52], [1.96, 13.81, 8.74], [0.01, 12.46, 8.73], [0.01, 11.06, 10.66], [1.96, 15.21, 10.66], [1.96, 13.83, 12.62], [0.0, 12.44, 12.62], [0.0, 11.06, 14.57], [1.96, 15.21, 14.57], [1.96, 13.83, 16.53], [0.0, 12.44, 16.53], [0.0, 16.59, 18.48], [1.96, 15.21, 18.48], [1.96, 13.83, 20.44], [0.0, 12.44, 20.44], [0.0, 11.06, 22.39], [1.96, 15.21, 22.39], [1.96, 13.83, 24.35], [0.0, 12.44, 24.35], [3.9, 11.09, 26.34], [1.95, 15.18, 26.32], [1.95, 13.87, 28.34], [3.91, 12.47, 28.31], [3.89, 11.23, 30.37], [1.9, 15.32, 30.26], [1.96, 14.7, 7.49], [0.01, 11.58, 7.52], [1.96, 19.34, 8.74], [0.01, 17.99, 8.73], [0.01, 16.59, 10.66], [1.96, 20.74, 10.66], [1.96, 19.36, 12.62], [0.0, 17.98, 12.62], [0.0, 16.59, 14.57], [1.96, 20.74, 14.57], [1.96, 19.36, 16.53], [0.0, 17.97, 16.53], [0.0, 0.0, 18.48], [1.96, 20.74, 18.48], [1.96, 19.36, 20.44], [0.0, 17.97, 20.44], [0.0, 16.59, 22.39], [1.96, 20.74, 22.39], [1.96, 19.36, 24.35], [0.0, 17.97, 24.35], [3.91, 16.56, 26.26], [1.95, 20.76, 26.29], [1.95, 19.37, 28.2], [-0.0, 18.01, 28.13], [3.88, 16.73, 30.11], [1.96, 20.44, 30.37], [1.96, 20.23, 7.49], [0.01, 17.11, 7.52], [1.89, 14.33, 52.99], [3.84, 12.58, 52.63], [1.88, 14.78, 50.42], [3.84, 12.1, 50.07], [1.89, 13.13, 47.37], [3.84, 10.44, 47.01], [1.89, 12.65, 44.77], [3.84, 10.92, 44.41], [1.89, 14.26, 41.75], [3.85, 12.53, 41.4], [1.89, 14.74, 39.15], [3.85, 12.05, 38.8], [1.87, 13.47, 36.33], [3.84, 10.6, 36.06], [1.87, 12.86, 33.62], [3.83, 11.21, 33.17], [1.89, 18.75, 52.99], [3.84, 17.01, 52.63], [1.88, 19.21, 50.42], [3.84, 16.52, 50.07], [1.89, 17.56, 47.37], [3.84, 14.86, 47.01], [1.89, 17.07, 44.77], [3.84, 15.35, 44.41], [1.89, 18.69, 41.75], [3.85, 16.96, 41.4], [1.89, 19.17, 39.15], [3.85, 16.47, 38.8], [1.96, 17.92, 35.99], [3.82, 15.07, 35.91], [1.94, 17.4, 33.38], [3.15, 15.09, 32.65], [1.89, 1.06, 52.99], [3.84, 21.43, 52.63], [1.88, 1.51, 50.42], [3.84, 20.95, 50.07], [1.89, 21.98, 47.37], [3.84, 19.28, 47.01], [1.89, 21.5, 44.77], [3.84, 19.77, 44.41], [1.89, 0.99, 41.75], [3.85, 21.38, 41.4], [1.89, 1.47, 39.15], [3.85, 20.9, 38.8], [1.97, 21.95, 35.86], [3.89, 19.69, 35.84], [1.95, 21.39, 33.38], [3.88, 18.69, 32.0], [1.89, 5.48, 52.99], [3.84, 3.73, 52.63], [1.88, 5.93, 50.42], [3.84, 3.25, 50.07], [1.89, 4.28, 47.37], [3.84, 1.59, 47.01], [1.89, 3.8, 44.77], [3.84, 2.07, 44.41], [1.89, 5.41, 41.75], [3.85, 3.68, 41.4], [1.89, 5.9, 39.15], [3.85, 3.2, 38.8], [1.96, 4.02, 34.77], [3.9, 1.78, 34.99], [1.95, 3.05, 32.23], [3.9, 0.79, 32.62], [1.89, 9.91, 52.99], [3.84, 8.16, 52.63], [1.88, 10.36, 50.42], [3.84, 7.67, 50.07], [1.89, 8.71, 47.37], [3.84, 6.01, 47.01], [1.89, 8.22, 44.77], [3.84, 6.5, 44.41], [1.89, 9.84, 41.75], [3.85, 8.11, 41.4], [1.89, 10.32, 39.15], [3.85, 7.62, 38.8], [1.89, 9.06, 36.59], [3.9, 6.01, 34.43], [1.93, 8.64, 32.17], [3.88, 6.95, 32.21]], "largest_force_eV_per_A": 0.021}, "notes_on_the_results": {"warnings": ["Alone, the slab of SiGe has states deep in its gap, as a face that isn't fully reconstructed does. Its bare levels, the dipole and the work may therefore be far from a real surface's, and so may the line-up where the crystals hardly bond.", "The joined cell has next to no gap in r²SCAN, so the offsets depend on how the states there are filled.", "The joined cell has rearranged, moving an atom of Sn in SnS by 1.6 Å, and another search could end elsewhere.", "The comparison with measurements had no search of the whole zone, and took every spin–orbit shift from r²SCAN, so it doesn't test how the edges of SnS are found here."]}, "run_times": ["structure search with the learned potential PET-MAD and D3 (184 atoms): 363 s on 16 vCPUs (AMD EPYC).", "r²SCAN+rVV10 potentials and edges of a bulk crystal in our DFT code, 2 runs (2 to 8 atoms): 3 to 8 s each on 16 vCPUs (AMD EPYC, Intel Xeon).", "HSE06 band edges of a bulk crystal in our DFT code, 2 runs (2 to 8 atoms): 4 to 20 s each on 16 vCPUs (AMD EPYC, Intel Xeon).", "r²SCAN+rVV10 relaxation of a slab in our DFT code, 3 runs (80 to 184 atoms): 133 to 851 s each on 16 vCPUs (AMD EPYC, Intel Xeon).", "r²SCAN+rVV10 single point of a slab in our DFT code (184 atoms): 180 s on 60 vCPUs (Intel Xeon).", "r²SCAN+rVV10 single point of a slab in our DFT code, 2 runs (80 to 104 atoms): 93 to 113 s each on 16 vCPUs (AMD EPYC).", "HSE06 band edges of SiGe, at listed points and over the zone, in our DFT code (2 atoms): 6 s on 16 vCPUs (AMD EPYC).", "HSE06 band edges of SnS, at listed points and over the zone, in our DFT code (8 atoms): 13 s on 16 vCPUs (AMD EPYC)."]}